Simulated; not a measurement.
{"title": "B dissolved in Co, between its sites and at its vacancies", "series": ["B in elemental metals, at vacancies", "B in elemental metals, between the sites", "Light impurities in Co, at vacancies", "Light impurities in Co, between the sites"], "method": "Plane-wave PAW DFT in VASP 6.6.1, in a neutral periodic cell of the ideal crystal, of fixed size, with no spin–orbit coupling. The crystal is treated as wholly ferromagnetic, even above its Curie point, and RPBE leads since r²SCAN overstates such metals' magnetism. No other magnetic order was tried. The learned potentials PET-OMat-S 1.0 and PET-MAD-S 1.6 proposed structures and shaped the optimiser's steps, and give none of the values. RPBE relaxed them with quicker settings: a coarse 3×3×2 k-mesh, a smearing of 0.2 eV, a cutoff of 400 eV, and softer PAW datasets, some with fewer semicore shells. Those also gave the guest's force constants, by central differences with the host held still. Its final energies are single points at 500 eV, with the recommended or harder datasets, on a 6×6×5 mesh in the coarse mesh's density (Harris's energy), extrapolated from a smearing of 0.1 eV to none. For those each structure was given any symmetry that it had within 0.1 Å, and stretched to those datasets' lattice, which was relaxed at 800 eV. r²SCAN and PBEsol gave single points at those structures on the coarse mesh, stretched to each one's own lattice, and take RPBE's correction for the mesh and its force constants. Each relaxed its own gases and elements.", "search": "Each potential relaxed the guest from starts all over the crystal and within 2.8 Å of each vacancy, and shook the lowest forms. RPBE screened the unlike low ones by single points, and relaxed the likeliest. A lower form can be missed, and the guest meets no other defect or guest. Twenty random cases were searched again, harder and from another seed but with the same potentials. They gave no lower interstitial, and one trap that was 0.04 eV lower. ", "definitions": "A solution energy is that of putting one guest atom in the crystal, in the lowest form found, and is positive where that costs energy. It's static unless it has the zero-point energies, of the guest and the gas alone. At a vacancy the guest may take the empty site or lie beside it, and the removed atom joins the host. A binding energy is that gained when an interstitial guest meets a vacancy that is already there. A solubility is the guests per host atom in equilibrium with 1 bar of each named gas, for an ideal gas and guests that don't meet. Above about −2 it only says how far the guest's activity must fall for the solution to be dilute, and any compound that the guest forms with the host would cap it. Values at a temperature count the guest's own harmonic vibrations and its equivalent places, but not the host's vibrations, expansion, melting or changes of phase, which can be worth a decade or two. A relaxation volume is the defect's swelling of the crystal at a fixed shape: the rise in the cell's pressure times its volume, over the bulk modulus for an even scaling of the perfect crystal. A free crystal's can differ much where the crystal is anisotropic or its atoms shift under pressure, and a small one even in sign. The strain energy is roughly what the even swelling would release, and hasn't been taken off.", "known_errors": "The main method was set against measurements of B, C, N or O in metals, few of which are the metals of chips: 4 heats of solution were off by 35% on average (0.32 eV, at worst 0.76, and 1 too high), and their changes between hosts by 29%, with the right sign in 3 of the 3 large ones; 3 heats of solution under −2 eV were off by 3% on average (0.18 eV, at worst 0.25, and 2 too high), and their changes between hosts by 15%, with the right sign in 2 of the 2 large ones; 3 solubilities were off by 1.6 decades on average (at worst 1.6, and 1 too high). That missed our marks for the heats of solution. Any other quantity here is unchecked. In tests, a still finer mesh moved solution and binding energies by up to 0.07 eV (6%) in eight cases, harder datasets at 600 eV by up to 0.04 eV (1%) in six, and a self-consistent density moved five solution energies by up to 0.03 eV (1%). Seventeen metals' vacancies were within 3% of a second program's. The fine mesh's own correction can be 0.6 eV (20 to 60%), so the other methods, which borrow it, aren't wholly independent. The cell's size wasn't tested. Relaxation volumes come from the coarse mesh, and were up to 12% off for five interstitials, and probably about 20% for copper's vacancy, though one doubtful test gave 50%.", "host": {"name": "Co", "structure": "hexagonal close-packed", "space_group": "P6_3/mmc (194)", "RPBE lattice constants, Å": [2.516, 2.516, 4.067], "RPBE bulk modulus, under a uniform stretch with no relaxation, GPa": 189, "supercell": "96 sites, about 10 Å or more from their images", "moment, μB per atom": {"RPBE": 1.67, "r²SCAN": 1.8, "PBEsol": 1.56}}, "forms": {"as an interstitial": {"solution energy, eV": {"from α-rhombohedral B": {"static": {"RPBE": 0.59, "r²SCAN": 0.91, "PBEsol": 0.63}}, "from B₂H₆, leaving H₂": {"static": {"RPBE": 0.72, "r²SCAN": 1.04, "PBEsol": 0.69}, "with zero-point energies": {"RPBE": 0.42, "r²SCAN": 0.72, "PBEsol": 0.38}}}, "agreement": "RPBE, r²SCAN and PBEsol put the static solution energy from α-rhombohedral B from 0.59 to 0.91 eV, a spread of 54% of RPBE's value.", "log₁₀ of the solubility in this form": {"under B₂H₆ and H₂": {"100 °C": {"RPBE": -2.4, "r²SCAN": -6.4, "PBEsol": -1.8}, "400 °C": {"RPBE": 0.9, "r²SCAN": -1.3, "PBEsol": 1.2}, "800 °C": {"RPBE": 2.5, "r²SCAN": 1.2, "PBEsol": 2.7}}}, "RPBE's lowest form": {"form": "The guest lies 1.77 Å from the nearest site, which is one of Co.", "guest's nearest atoms' distances, Å": {"Co": [1.91, 1.91, 1.91, 1.91, 1.91, 1.91]}, "guest's Bader charge, e": -0.28, "guest's Bader volume, Å³": 6.6, "guest's moment, μB": -0.12, "change in the cell's moment, μB": -1.8, "quanta of the guest's vibrations, meV": [80, 80, 84], "relaxation volume, Å³": 8.2, "strain energy of the fixed cell, eV": 0.04, "atoms around the guest (x y z from it, Å)": "Co 0.00 1.55 -1.11; Co -1.35 -0.78 -1.11; Co 1.35 -0.78 -1.11; Co -1.35 0.78 1.11; Co 1.35 0.78 1.11; Co 0.00 -1.55 1.11; Co -2.53 1.46 -1.02; Co 2.53 1.46 -1.02; Co 0.00 -2.92 -1.02; Co 0.00 2.92 1.02; Co 2.53 -1.46 1.02; Co -2.53 -1.46 1.02; Co 0.00 1.47 3.07; Co -1.27 -0.73 3.07; Co 1.27 -0.73 3.07; Co -1.27 0.73 -3.07; Co 1.27 0.73 -3.07; Co 0.00 -1.47 -3.07"}}, "at a vacancy": {"lone vacancy's formation energy, eV": {"RPBE": 1.8, "r²SCAN": 1.81, "PBEsol": 2.15}, "solution energy, with the making of the vacancy, eV": {"from α-rhombohedral B": {"static": {"RPBE": 0.99, "r²SCAN": 0.94, "PBEsol": 0.73}}, "from B₂H₆, leaving H₂": {"static": {"RPBE": 1.13, "r²SCAN": 1.07, "PBEsol": 0.79}, "with zero-point energies": {"RPBE": 0.72, "r²SCAN": 0.65, "PBEsol": 0.38}}}, "binding energy, eV": {"static": {"RPBE": 1.39, "r²SCAN": 1.78, "PBEsol": 2.05}, "with zero-point energies": {"RPBE": 1.49, "r²SCAN": 1.88, "PBEsol": 2.15}}, "agreement": "RPBE, r²SCAN and PBEsol put the static binding energy from 1.39 to 2.05 eV, a spread of 47% of RPBE's value.", "log₁₀ of the vacancies per host atom that would trap half of the guests": {"100 °C": {"RPBE": -21.2, "r²SCAN": -26.5, "PBEsol": -30.2}, "400 °C": {"RPBE": -12.6, "r²SCAN": -15.5, "PBEsol": -17.6}, "800 °C": {"RPBE": -8.7, "r²SCAN": -10.5, "PBEsol": -11.8}}, "log₁₀ of the solubility in this form, with vacancies in equilibrium": {"under B₂H₆ and H₂": {"100 °C": {"RPBE": -5.4, "r²SCAN": -4.4, "PBEsol": -0.7}, "400 °C": {"RPBE": 0.1, "r²SCAN": 0.7, "PBEsol": 2.7}, "800 °C": {"RPBE": 2.8, "r²SCAN": 3.2, "PBEsol": 4.4}}}, "in RPBE": {"form": "The guest is on a site of Co, 0.0 Å from its centre.", "guest's nearest atoms' distances, Å": {"Co": [2.44, 2.44, 2.44, 2.44, 2.44, 2.44, 2.46, 2.46, 2.46, 2.46, 2.46, 2.46]}, "guest's Bader charge, e": -0.44, "guest's Bader volume, Å³": 10.1, "guest's moment, μB": -0.12, "change in the cell's moment, μB": -2.4, "quanta of the guest's vibrations, meV": [14, 14, 21], "relaxation volume, Å³": -6.0, "strain energy of the fixed cell, eV": 0.02, "atoms around the guest (x y z from it, Å)": "Co 1.22 -0.71 1.98; Co -1.22 -0.71 1.98; Co 0.00 1.41 1.98; Co 1.22 -0.71 -1.98; Co -1.22 -0.71 -1.98; Co 0.00 1.41 -1.98; Co 2.46 0.01 0.00; Co -2.46 0.01 0.00; Co -1.24 2.13 0.00; Co 1.24 2.13 0.00; Co 1.23 -2.14 0.00; Co -1.23 -2.14 0.00"}}}, "run_times": ["a perfect crystal, relaxed in r²SCAN in VASP, 3 runs (2 to 12 atoms): 189 to 417 s each on 32 vCPUs (AMD EPYC, Intel Xeon).", "a perfect crystal, relaxed in PBEsol in VASP, 3 runs (2 to 12 atoms): 140 to 209 s each on 32 vCPUs (AMD EPYC, Intel Xeon).", "a perfect crystal, relaxed in RPBE in VASP, 4 runs (2 to 12 atoms): 172 to 324 s each on 32 vCPUs (AMD EPYC).", "a reference gas, relaxed in r²SCAN in VASP, with its vibrations, 2 runs (2 to 8 atoms): 197 to 926 s each on 16 vCPUs (AMD EPYC).", "a reference gas, relaxed in PBEsol in VASP, with its vibrations, 2 runs (2 to 8 atoms): 195 to 347 s each on 16 vCPUs (AMD EPYC).", "a reference gas, relaxed in RPBE in VASP, with its vibrations, 2 runs (2 to 8 atoms): 90 to 338 s each on 16 vCPUs (AMD EPYC).", "single points in RPBE in VASP, with Bader charges by critic2, and RPBE's levels on the fine mesh, 6 runs (95 to 97 atoms): 4,915 to 6,323 s each on 32 vCPUs (AMD EPYC, Intel Xeon).", "a r²SCAN single point in VASP, on the coarse mesh, 6 runs (95 to 97 atoms): 3,813 to 10,326 s each on 16 vCPUs (AMD EPYC, Intel Xeon).", "a PBEsol single point in VASP, on the coarse mesh, 6 runs (95 to 97 atoms): 3,362 to 4,777 s each on 16 vCPUs (AMD EPYC, Intel Xeon).", "a search for forms and paths with the learned potential PET-OMat-S 1.0, which only proposes structures (97 atoms): 220 s on 8 vCPUs (AMD EPYC).", "a search for forms and paths with the learned potential PET-MAD-S 1.6, which only proposes structures (97 atoms): 446 s on 8 vCPUs (AMD EPYC).", "the choice of the next runs, with any further paths from the learned potential PET-OMat-S 1.0, 3 runs: 3 s each on 4 vCPUs (AMD EPYC).", "a RPBE single point in VASP, to screen a proposed structure, 8 runs (96 to 97 atoms): 1,659 to 2,587 s each on 16 vCPUs (AMD EPYC, Intel Xeon).", "a RPBE relaxation in VASP, with the guest's force constants, 4 runs (96 to 97 atoms): 5,380 to 6,846 s each on 32 vCPUs (AMD EPYC).", "a RPBE search for a saddle in VASP, with the guest's force constants and a descent to its ends, 2 runs (97 atoms): 8,798 to 9,158 s each on 32 vCPUs (AMD EPYC).", "a search for single sites' forms with the learned potential PET-MAD-S 1.6, which only proposes structures (95 atoms): 180 s on 4 vCPUs (AMD EPYC).", "a search for single sites' forms with the learned potential PET-OMat-S 1.0, which only proposes structures (95 atoms): 127 s on 4 vCPUs (AMD EPYC).", "a RPBE relaxation in VASP (95 atoms): 3,149 s on 32 vCPUs (AMD EPYC).", "a search for the guest's forms at a vacancy with the learned potential PET-OMat-S 1.0, which only proposes structures (96 atoms): 138 s on 8 vCPUs (AMD EPYC).", "a search for the guest's forms at a vacancy with the learned potential PET-MAD-S 1.6, which only proposes structures (96 atoms): 185 s on 8 vCPUs (AMD EPYC)."]}